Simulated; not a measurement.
{"reaction": "Rh(NH2)Cl2 + NH3 → Rh(NH2)2Cl + HCl", "what": "Protolysis in the gas: the NH2 of NH3 takes the place of Cl on Rh, and that leaves with its H.", "about": "One reaction of two uncharged molecules in the gas. The first is a precursor for atomic layer or chemical vapour deposition, a fragment of one or the product of its earlier exchanges, and the other a co-reactant, etchant, by-product or radical that it may meet. Such reactions run where doses overlap, and are only analogues of those on a surface. The reaction was listed by rule, so the same pair may react faster in another way, and its molecules may never have been made. Each is taken as a monomer, though some, such as BH3 and many of Al's, dimerise. Formulas show which atoms are joined, and no multiple bonds.", "method": {"program": "PySCF 2.15.1, in Gaussian basis sets with density fitting. Elements beyond Kr have scalar-relativistic core potentials, and lighter ones no relativity.", "search": "The learned potential OrbMol-v2 searched each molecule's shapes, conformers and spins. It sought the path from random guesses with the bonds half made, and by drawing the free molecules together, and followed each saddle down on both sides. Isomers of one complex are taken to interconvert freely.", "structures": "The lowest few forms of each molecule and the lowest path's saddles were relaxed in ωB97X-D3(BJ), in def2-TZVP with def2-SVP on C and H. So were that path's intermediates, and the reactants' complex and the deepest one where the potential binds them by over 34 kJ/mol, in one whole spin. That functional also gave the harmonic vibrations (by finite differences), the dipoles, the Mayer bond orders and the Hirshfeld charges, whose free atoms are spherical, spin-restricted Hartree–Fock ones.", "energies": "Single points on those structures in def2-TZVPD, with no counterpoise correction. ωB97M-V is the main method, and each molecule has the spin that is lowest in it. Open shells are unrestricted, and so is a singlet saddle, pair's complex or molecule with a partly filled d shell, where ωB97X-D3(BJ) finds that lower. Those states were tested for stability only in that functional, from which the others start. The d⁰ molecules of Cr, Ru and Os were tested too, unless a doubt says otherwise, but are taken as open shells only where all four functionals prefer that by 8 kJ/mol or more, since exact exchange favours it. Other singlet molecules are restricted and untested. r²SCAN has no exact exchange, and usually puts barriers too low. Spin–orbit coupling is left out, but for the levels of free O, OH and halogen atoms, which are from separate first-order PBE0 runs in our DFT code.", "CCSD(T)": "On restricted Hartree–Fock orbitals with a frozen core, in def2-TZVPP, plus MP2's change on going to def2-QZVPP. It isn't extrapolated to a complete basis. Transition metals' outer s and p shells, and the d shells of Ga to Br and In to I, are correlated in these valence bases with no counterpoise correction, which overbinds their saddles and complexes (by up to 26 kJ/mol, or 39%, in a few tests in MP2).", "thermal_terms": "Ideal gases at 1 bar, of rigid rotors with unscaled harmonic vibrations, each in one conformer. The entropy of modes under about 100 cm⁻¹ is damped by Grimme's formula. All the methods share these terms.", "rates": "Transition-state theory from the free reactants over each saddle, with Eckart's tunnelling. That is in series with their meeting, as hard spheres 5 Å across, and with the products' parting, by detailed balance with such a meeting (or for a single product, with its falling apart at kT/h). They're forward rates, in the limit of high pressure, with any complex in a steady state. An error of 10 kJ/mol changes one eightfold at 300 °C. The shared entropies' error can be tenfold too, and isn't in the spread."}, "known_errors": ["Against measurements on small molecules, ωB97M-V missed three of our five marks. Its reaction enthalpies are off by 7 kJ/mol on average (8%) in 27 cases with no transition metal, which passed, and by 20 (24%) in 14 with one, which missed. Its 16 rates of abstraction are off threefold on average, which passed. Its 12 other rates are off twentyfold, and their changes between like cases by 106%, which missed. The worst are its only two of transition metals: Ti(NMe2)4 with NH3 is ten million times too slow, for no known reason, and Fe(CO)4 with H2, which changes spin, 20,000 times too fast. Its 20 activation energies are off by 7 kJ/mol (42%), which missed. In that order CCSD(T), which lacks that Ti case, is off by 6%, 16%, elevenfold, eightfold and 21%. Four more cases have no calculated rate. Nearly all the rates are of silanes and germanes, and none is of Mo, W, Ru, Rh or Ir, nor of an exchange between centres, a silylation, an addition to an oxo or a transfer of O.", "In 47 random cases with a rate, most of them small, a separate search from other random starts gave one over ten times higher in 1 (2%), by 300,000 times, and over ten times lower in 2.", "DFT refines only the potential's lowest saddle for a stage, unless that fails. "], "molecules": {"Rh(NH2)Cl2": {"spin": "triplet", "other_spins_over_it_kJ_mol": {"singlet": {"ωB97M-V": 20.6, "PW6B95-D3(BJ)": 10.9, "PBE0-D3(BJ)": 11.8, "r²SCAN-D4": 7.9}}, "reacting_bonds": ["Rh–Cl 2.23 Å, order 0.96"], "charges_e": ["Rh +0.48"], "dipole_D": 2.12, "symmetry_number": 2}, "NH3": {"spin": "singlet", "reacting_bonds": ["H–N 1.01 Å, order 1.00"], "dipole_D": 1.7, "symmetry_number": 3}, "Rh(NH2)2Cl": {"spin": "singlet", "other_spins_over_it_kJ_mol": {"triplet": {"ωB97M-V": 32.0, "PW6B95-D3(BJ)": 39.9, "PBE0-D3(BJ)": 40.6, "r²SCAN-D4": 45.6}}, "reacting_bonds": ["Rh–N 1.80 Å, order 1.17"], "charges_e": ["Rh +0.37"], "dipole_D": 4.66, "symmetry_number": 2}, "HCl": {"spin": "singlet", "reacting_bonds": ["H–Cl 1.28 Å, order 0.99"], "dipole_D": 1.26, "symmetry_number": 1}}, "reaction_enthalpy_at_298_K_kJ_mol": {"ωB97M-V": 42.1, "PW6B95-D3(BJ)": 36.7, "PBE0-D3(BJ)": 34.3, "r²SCAN-D4": 28.6, "CCSD(T)": 2.4, "range": "39.7 kJ/mol, 138% of their mean size", "signs": "agree"}, "of_which_zero_point_kJ_mol": -4.4, "reaction_entropy_at_298_K_J_mol_K": -23.1, "ωB97M-V_reaction_free_energy_at_1_bar_kJ_mol": {"100 °C": 50.4, "200 °C": 52.2, "300 °C": 53.8, "400 °C": 55.2}, "paths": [{"whole_spin": "singlet", "tries": 224, "path": "The lowest that one search found. A lower one may exist.", "another_search": "Those tries were in two searches, of which the other gave a fall through the same pass as a saddle here, and so only a ceiling on this rate.", "stages": [{"saddle_between": "the reactants' complex and the products' complex, by descents in DFT", "imaginary_mode_cm-1": "341i", "enthalpy_over_the_free_reactants_at_298_K_kJ_mol": {"ωB97M-V": 14.9, "PW6B95-D3(BJ)": 22.3, "PBE0-D3(BJ)": 20.4, "r²SCAN-D4": 17.0, "CCSD(T)": -2.8, "range": "25.1 kJ/mol, 162% of their mean size", "signs": "differ"}, "of_which_zero_point_kJ_mol": 2.0, "entropy_at_298_K_J_mol_K": -162.8, "parting": ["Rh–Cl 2.48 Å, order 0.42", "H–N 1.83 Å, order 0.10"], "forming": ["Rh–N 1.93 Å, order 0.96", "H–Cl 1.34 Å, order 0.83"], "charge_on_the_first_reactants_atoms_e": -0.01, "structure_Å": "Rh 0.00 0.00 0.00; Cl 1.43 -2.03 -0.13; Cl -1.56 1.62 -0.15; N 1.12 1.13 0.94; H 0.92 2.12 0.86; H 2.12 0.96 0.86; N -0.19 -0.47 -1.86; H 0.62 -0.25 -2.43; H 0.66 -1.95 -1.23; H -0.97 0.05 -2.27"}]}, {"whole_spin": "triplet", "tries": 72, "path": "The lowest found, which DFT didn't confirm whole, so it has no rate. A lower one may exist.", "stages": [{"no_way_in": "The potential has a fall into the reactants' complex, but in ωB97X-D3(BJ) that starts 82 kJ/mol above the free products in their lowest states, so it says nothing of their barrier."}], "lowest_complexes_found": [{"what": "the reactants' complex", "enthalpy_over_the_free_reactants_at_298_K_kJ_mol": {"ωB97M-V": -157.4, "PW6B95-D3(BJ)": -149.2, "PBE0-D3(BJ)": -155.5, "r²SCAN-D4": -157.4, "range": "8.2 kJ/mol, 5% of their mean size", "signs": "agree"}, "entropy_at_298_K_J_mol_K": -146.2, "parting": ["Rh–Cl 2.27 Å, order 0.89", "H–N 1.02 Å, order 0.96"], "forming": ["Rh–N 2.13 Å, order 0.46", "H–Cl 2.84 Å, order 0.00"], "charge_on_the_first_reactants_atoms_e": -0.24, "spin_on_them": 1.99}]}], "rates": {"whole_spin": "singlet", "°C": [100, 200, 300, 400], "log10_rate_constant_cm3_per_molecule_and_s": {"ωB97M-V": [-17.1, -16.4, -15.9, -15.5], "PW6B95-D3(BJ)": [-18.0, -17.2, -16.6, -16.1], "PBE0-D3(BJ)": [-17.8, -16.9, -16.4, -16.0], "r²SCAN-D4": [-17.3, -16.6, -16.1, -15.7], "CCSD(T)": [-14.5, -14.4, -14.3, -14.2], "range": [3.5, 2.8, 2.3, 1.9]}, "ωB97M-V_log10_chance_per_collision": [-7.8, -7.2, -6.7, -6.4], "ωB97M-V_limited_at_300_°C_by": "a saddle", "ωB97M-V_tunnelling_factor_at_the_highest_saddle": [1.0, 1.0, 1.0, 1.0]}, "doubts": ["Some of these results are doubtful; see the notes after them."], "notes_on_the_results": {"doubts": ["CCSD(T) is unsure for Rh(NH2)Cl2, whose T1 diagnostic is 0.053.", "The rate is the singlet path's, which the reactants in their lowest spins can reach only by a change of spin. That crossing wasn't calculated, and can make it far slower.", "At 100 °C and 1 bar a complex's free energy in ωB97M-V is 103 kJ/mol under both the free reactants' and the products'. So once collisions have cooled it the pair can be held there, and the products may come far more slowly than this rate, which counts only free reactants."]}, "run_times": ["search over shapes, conformers and spins, with the learned potential OrbMol-v2, 4 runs (2 to 8 atoms): 10 to 53 s each on 4 vCPUs (AMD EPYC, Intel Xeon).", "ωB97X-D3(BJ) relaxations and vibrations, and single points in four functionals, in PySCF, 2 runs (6 to 8 atoms): 2,208 to 2,403 s each on 16 vCPUs (AMD EPYC).", "ωB97X-D3(BJ) relaxations and vibrations, and single points in four functionals, in PySCF, 2 runs (2 to 4 atoms): 8 to 16 s each on 4 vCPUs (AMD EPYC).", "search for a reaction's path, with the learned potential OrbMol-v2, 3 runs (10 atoms): 135 to 251 s each on 16 vCPUs (AMD EPYC, Intel Xeon).", "ωB97X-D3(BJ) saddle search and vibrations, and single points in four functionals, in PySCF (10 atoms): 896 s on 8 vCPUs (AMD EPYC).", "CCSD(T) in a triple-zeta basis, and MP2 in that and a quadruple-zeta one, in PySCF (10 atoms): 3,160 s on 16 vCPUs (Intel Xeon).", "ωB97X-D3(BJ) single points along a path, in PySCF, 2 runs (10 atoms): 425 to 1,520 s each on 8 vCPUs (AMD EPYC).", "ωB97X-D3(BJ) relaxation of a complex, its vibrations, and single points in four functionals, in PySCF (10 atoms): 753 s on 8 vCPUs (AMD EPYC).", "CCSD(T) in a triple-zeta basis, and MP2 in that and a quadruple-zeta one, in PySCF, 2 runs (6 to 8 atoms): 356 to 1,979 s each on 8 vCPUs (AMD EPYC, Intel Xeon).", "CCSD(T) in a triple-zeta basis, and MP2 in that and a quadruple-zeta one, in PySCF, 2 runs (2 to 4 atoms): 4 to 8 s each on 4 vCPUs (AMD EPYC)."]}